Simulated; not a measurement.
{"subject": "Segregation of Au to the Σ5 (210)[001] symmetric tilt boundary of Cu (fcc)", "series": ["Guests at the Σ5 (210)[001] symmetric tilt boundary of Cu (fcc), in which the guest changes", "Au at the grain boundaries of Cu (fcc), in which the boundary changes", "Au at the Σ5 (210)[001] symmetric tilt boundary of fcc metals, in which the host changes"], "method": "Plane-wave PAW r²SCAN, at a cutoff of 450 eV, with no spin–orbit coupling, zero-point energy or entropy. The periodic cell has 180 sites and one guest for every 0.86 nm² of the boundary, 8.8 Å from its images. Its size is fixed, and its second boundary, whose atoms are held, is 12.3 Å away. The learned potential PET-MAD proposed forms at the boundary from 20 starts. r²SCAN relaxed 6 of those forms, mostly the likeliest to be lowest. The perfect crystal, in a cell of 108 sites, was searched likewise. The starts had the guest both on sites and in holes, and an atom that it replaces goes to the perfect crystal. A guest beside a vacancy wasn't tried, and a large one may lie lower there. Relaxations ran to 0.015 eV/Å, looser than the program's default, on 4 k-points with a Gaussian smearing of 0.25 eV. Each energy is a single point on 27 k-points, at a smearing of 0.15 eV, with a search for lower electronic states, extrapolated to no smearing. In those the program solves a few k-points and interpolates to the rest, which isn't its default, and the search's trials take a coarser mesh. The other cells' meshes are about as dense. The other methods are such single points on r²SCAN's lowest structures, scaled to their own volume of Cu: PBEsol (360 eV, lengths × 0.9964) and RPBE (360 eV, lengths × 1.0269). Neighbours are an element's atoms up to 1.25 times as far as its nearest. A segregation energy is a form's energy less that of the guest's lowest form in the perfect crystal, so a negative one means that the boundary binds it. Whether the guest would dissolve or precipitate isn't tested.", "known_errors": "In our tests on 14 cases in metals, twice the area moved the lowest segregation energy by 0.04 eV on average (6% of the mean size, and at most 0.20 eV), and the change in the work of separation by 0.05 eV on average (5% of the mean size, and at most 0.39 eV). Harder searches on other potentials found a form over 0.05 eV lower, in the bulk or at the boundary, in none of 40 random cases, and on the faces in 1 of 40.", "lab_check": "This sort missed its lab check, of segregation energies in metals. Differences between guests' enthalpies in one metal were off by 0.43 eV, or 139% of their measured size. The median of three of our higher-energy boundaries stood for a polycrystal. Ours is the lowest site's energy at 0 K, while a measurement is made hot, and averages over many sites.", "clean_boundary": {"method": "r²SCAN", "crystal": "fcc", "sigma": 5, "disorientation_deg": 36.87, "energy_J_m2": 0.999, "excess_volume_A": 0.35, "work_of_separation_J_m2": 2.86, "roomiest_hole_radius_A": 2.02, "roomiest_hole_radius_in_the_bulk_A": 1.79, "repeat_in_coincidence_cells": 1, "found_by": "A search of 1,082 trials on interatomic potentials, ranked by the learned PET-MAD, varied the grains' slide, the boundary's number of atoms and its repeat, at the crystal's composition. r²SCAN relaxed the lowest candidates, and this is the lowest of those that ended soundly, or the simplest that ties with it."}, "in_the_perfect_crystal": [{"form": "in place of Cu", "r²SCAN": {"site_without_the_guest": {"neighbours": "12 Cu at a mean 2.53 Å", "Voronoi_volume_A3": 11.4}, "guest_to_neighbours_A": {"Cu": [2.6, 2.6, 2.6, 2.6, 2.6, 2.6, 2.6, 2.6, 2.6, 2.6, 2.6, 2.6]}, "guest_Voronoi_volume_A3": 12.4, "largest_move_of_the_host_A": 0.07, "guest_Bader_charge_e": -0.59}}], "at_the_boundary": [{"form": "in place of Cu, on the plane (the roomiest site)", "such_places_per_nm2": 7.0, "r²SCAN": {"site_without_the_guest": {"neighbours": "12 Cu at a mean 2.63 Å", "Voronoi_volume_A3": 13.3}, "guest_to_neighbours_A": {"Cu": [2.66, 2.66, 2.66, 2.66, 2.68, 2.68, 2.68, 2.68, 2.7, 2.71, 2.72, 2.72]}, "guest_Voronoi_volume_A3": 14.2, "largest_move_of_the_host_A": 0.11, "guest_Bader_charge_e": -0.52, "segregation_energy_eV": -0.61}}, {"form": "in place of Cu, 1.7 Å from the plane", "such_places_per_nm2": 13.99, "r²SCAN": {"site_without_the_guest": {"neighbours": "11 Cu at a mean 2.55 Å", "Voronoi_volume_A3": 12.5}, "guest_to_neighbours_A": {"Cu": [2.54, 2.54, 2.57, 2.63, 2.63, 2.65, 2.66, 2.66, 2.74, 2.74, 2.79]}, "guest_Voronoi_volume_A3": 13.8, "largest_move_of_the_host_A": 0.19, "guest_Bader_charge_e": -0.51, "segregation_energy_eV": -0.31}}, {"form": "on a site of Cu, whose atom it has pushed into a hole, on the plane", "such_places_per_nm2": 7.0, "r²SCAN": {"site_without_the_guest": {"neighbours": "12 Cu at a mean 2.63 Å", "Voronoi_volume_A3": 13.3}, "guest_to_neighbours_A": {"Cu": [2.57, 2.62, 2.63, 2.65, 2.65, 2.65, 2.65, 2.75, 2.75, 2.79, 2.8, 2.81, 2.81]}, "guest_Voronoi_volume_A3": 13.8, "largest_move_of_the_host_but_for_the_pushed_atom_A": 0.43, "guest_Bader_charge_e": -0.51, "segregation_energy_eV": -0.15}}, {"form": "in place of Cu, 1.1 Å from the plane", "such_places_per_nm2": 13.99, "r²SCAN": {"site_without_the_guest": {"neighbours": "10 Cu at a mean 2.49 Å", "Voronoi_volume_A3": 11.8}, "guest_to_neighbours_A": {"Cu": [2.37, 2.54, 2.54, 2.54, 2.56, 2.56, 2.57, 2.71, 2.71, 2.71]}, "guest_Voronoi_volume_A3": 13.3, "largest_move_of_the_host_A": 0.2, "guest_Bader_charge_e": -0.59, "segregation_energy_eV": -0.1}}, {"form": "in place of Cu, 2.6 Å from the plane", "such_places_per_nm2": 13.99, "r²SCAN": {"site_without_the_guest": {"neighbours": "12 Cu at a mean 2.53 Å", "Voronoi_volume_A3": 11.5}, "guest_to_neighbours_A": {"Cu": [2.55, 2.56, 2.58, 2.59, 2.6, 2.61, 2.62, 2.63, 2.64, 2.64, 2.65, 2.68]}, "guest_Voronoi_volume_A3": 12.6, "largest_move_of_the_host_A": 0.14, "guest_Bader_charge_e": -0.58, "segregation_energy_eV": -0.06}}, {"form": "in place of Cu, 3.4 Å from the plane (the tightest site)", "such_places_per_nm2": 13.99, "r²SCAN": {"site_without_the_guest": {"neighbours": "12 Cu at a mean 2.53 Å", "Voronoi_volume_A3": 11.4}, "guest_to_neighbours_A": {"Cu": [2.49, 2.57, 2.57, 2.57, 2.59, 2.59, 2.59, 2.6, 2.63, 2.63, 2.68, 2.68]}, "guest_Voronoi_volume_A3": 12.4, "largest_move_of_the_host_A": 0.12, "guest_Bader_charge_e": -0.58, "segregation_energy_eV": 0.0}}], "lowest_form": {"segregation_energy_eV": {"r²SCAN": -0.61, "PBEsol": -0.58, "RPBE": -0.47}, "agreement": "The methods agree on the sign. In r²SCAN, PBEsol and RPBE the boundary binds the guest. They span 0.14 eV, or 23% of the largest."}, "cohesion": {"method": "The cell is parted at the weakest cut that was found for the clean boundary (others may be as weak) by 13 Å of vacuum, with a dipole correction, and relaxed. The change in the work of separation is the guest's energy on the faces less that in its lowest form at the boundary (Rice and Wang's measure), so a positive one strengthens it and a negative one embrittles it. This is ideal brittle parting, with no plasticity, and it matters only as far as the guest gathers there. r²SCAN relaxed 5 of the potential's forms on the faces.", "lab_check": "This sort passed its lab check, of the sign of a guest's effect on cohesion in metals. Most of those measurements are loose, and the size of the change is unchecked.", "with_the_guest_in_its_lowest_form_on_or_just_under_either_face": {"form": "added, 1.0 Å beyond the outermost plane of a face", "r²SCAN": {"guest_to_neighbours_A": {"Cu": [2.59, 2.59, 2.59, 2.6, 2.6, 2.61]}, "largest_move_of_the_host_A": 0.07, "guest_Bader_charge_e": -0.46, "change_in_work_function_eV": 0.13, "segregation_energy_eV": -0.69}, "change_in_work_of_separation_eV_per_guest": {"r²SCAN": -0.08, "PBEsol": 0.01, "RPBE": -0.15}, "at_this_coverage": {"r²SCAN": {"J_m2": -0.01, "percent_of_the_clean_work": -0.5}}, "agreement": "In r²SCAN and RPBE it lowers the work of separation of the boundary. In PBEsol the value is within 0.05 eV of zero. They span 0.16 eV, or 107% of the largest."}, "with_the_guest_left_where_that_cut_finds_it": {"form": "in place of Cu, 0.2 Å beyond the outermost plane of a face", "r²SCAN": {"site_without_the_guest": {"neighbours": "6 Cu at a mean 2.46 Å"}, "guest_to_neighbours_A": {"Cu": [2.58, 2.58, 2.6, 2.6, 2.61, 2.63]}, "largest_move_of_the_host_A": 0.06, "guest_Bader_charge_e": -0.43, "change_in_work_function_eV": 0.08, "segregation_energy_eV": -0.64}, "change_in_work_of_separation_eV_per_guest": {"r²SCAN": -0.03, "PBEsol": 0.04, "RPBE": -0.08}, "at_this_coverage": {"r²SCAN": {"J_m2": -0.01, "percent_of_the_clean_work": -0.2}}, "agreement": "In RPBE it lowers the work of this parting, which isn't the easiest. In r²SCAN and PBEsol the value is within 0.05 eV of zero. They span 0.12 eV, or 150% of the largest."}}, "structure": {"about": "The lowest form at the boundary, relaxed in r²SCAN, in Å, from the guest outwards. The boundary is normal to z.", "cell": [[10.727, 0.0, 0.0], [3.576, 7.995, 0.0], [0.0, 0.0, 24.686]], "atoms": "Au 0.00 0.00 0.00; Cu -1.82 -0.84 1.75; Cu 1.82 -0.84 1.75; Cu -1.82 -0.84 -1.75; Cu 1.82 -0.84 -1.75; Cu -1.82 1.59 -1.14; Cu 1.82 1.59 -1.15; Cu -1.82 1.60 1.15; Cu 1.82 1.60 1.15; Cu 0.00 -2.45 1.15; Cu 0.00 -2.45 -1.15; Cu 0.00 0.75 -2.61; Cu 0.00 0.76 2.61; Cu 0.00 3.16 -1.69; Cu -3.58 0.01 0.00; Cu 0.00 3.17 1.69; Cu 3.59 0.02 0.00; Cu 0.00 -1.63 3.42; Cu 0.00 -1.63 -3.42; Cu 1.79 -3.98 0.00; Cu -1.78 -3.98 0.00; Cu 3.58 -2.42 1.14; Cu -3.58 -2.43 1.14; Cu 3.58 -2.42 -1.13; Cu -3.58 -2.43 -1.13; Cu -3.59 0.73 -2.58; Cu -3.59 0.74 2.59; Cu 3.59 0.73 -2.58; Cu 3.59 0.74 2.58; Cu -1.79 2.37 -3.42; Cu 1.80 -3.26 2.58; Cu 1.80 2.37 -3.42; Cu 1.80 -3.27 -2.58; Cu -1.79 -3.27 2.57; Cu -1.79 2.37 3.42; Cu 1.80 2.37 3.42; Cu -1.79 -3.28 -2.57; Cu -1.79 -0.05 -4.18; Cu -1.79 -0.04 4.18; Cu 1.80 -0.04 -4.18; Cu 1.80 -0.04 4.18; Cu -3.58 3.17 -1.69; Cu 3.59 3.16 -1.69; Cu -3.58 3.17 1.69; Cu 3.59 3.17 1.69; Cu -3.58 -1.63 3.42; Cu -3.58 -1.64 -3.42; Cu 3.59 -1.63 3.42; Cu 3.59 -1.63 -3.42; Cu 0.00 1.55 -4.99; Cu 0.00 1.56 4.99; Cu -5.36 -0.83 1.69; Cu -5.36 -0.84 -1.69; Cu 5.37 1.57 -1.13; Cu 5.37 1.58 1.14; Cu 0.00 3.94 -4.17; Cu 0.00 3.95 4.17; Cu -1.79 -2.45 -4.98; Cu -1.79 -2.44 4.98; Cu 1.79 -2.44 4.98; Cu 1.79 -2.44 -4.98; Cu 0.00 -0.84 -5.79; Cu 0.00 -0.84 5.80; Cu -3.58 1.55 -4.99; Cu -3.58 1.56 4.99; Cu 3.58 1.55 -4.98; Cu 3.58 1.56 4.99; Cu -5.37 -3.97 0.00; Cu -3.57 3.95 -4.17; Cu -3.57 3.95 4.18; Cu 3.58 3.95 -4.17; Cu 3.58 3.96 4.17; Cu -5.36 -3.27 2.57; Cu -5.36 -3.27 -2.57; Cu 5.37 2.37 -3.42; Cu 5.37 2.37 3.42; Cu -5.36 -0.05 -4.18; Cu -5.36 -0.05 4.18; Cu -1.79 3.16 -5.80; Cu 1.79 3.16 -5.79; Cu -1.79 3.16 5.80; Cu 1.79 3.16 5.80; Cu -1.79 0.76 -6.57; Cu 1.79 0.76 -6.57; Cu -1.79 0.76 6.58; Cu 1.79 0.76 6.57; Cu -3.57 -0.84 -5.80; Cu -3.57 -0.84 5.80; Cu 3.58 -0.84 -5.80; Cu 3.58 -0.84 5.80; Cu 0.00 -3.24 -6.57; Cu 0.00 -3.24 6.57; Cu -5.36 -2.45 4.98; Cu -5.36 -2.45 -4.98; Cu 0.00 2.36 -7.38; Cu 0.00 2.37 7.39; Cu -1.78 -1.63 -7.38; Cu -1.78 -1.63 7.38; Cu 1.79 -1.63 -7.38; Cu 1.79 -1.63 7.38; Cu -3.57 -3.24 -6.57; Cu -3.57 -3.24 6.57; Cu 3.58 -3.24 -6.57; Cu 3.58 -3.24 6.57; Cu 0.00 -0.03 -8.19; Cu 0.00 -0.03 8.19; Cu 5.37 3.16 -5.79; Cu 5.37 3.16 5.80; Cu 5.37 0.76 -6.57; Cu 5.37 0.76 6.57; Cu -3.57 2.37 -7.38; Cu -3.57 2.37 7.39; Cu 3.58 2.37 -7.38; Cu 3.58 2.37 7.39; Cu -3.57 -0.03 -8.19; Cu -3.57 -0.03 8.20; Cu 3.58 -0.03 -8.19; Cu 3.58 -0.03 8.20; Cu -1.78 1.55 -8.94; Cu 1.79 1.55 -8.94; Cu -1.78 1.55 8.95; Cu 1.79 1.55 8.95; Cu -5.36 -1.64 -7.38; Cu -5.36 -1.63 7.38; Cu 0.00 -2.45 -8.94; Cu 0.00 -2.45 8.94; Cu -1.78 3.96 -8.19; Cu 1.79 3.96 -8.19; Cu -1.78 3.96 8.19; Cu 1.79 3.96 8.19; Cu -3.57 -2.45 -8.94; Cu -3.57 -2.45 8.94; Cu 3.58 -2.45 -8.94; Cu 3.58 -2.45 8.94; Cu -1.78 -0.81 -9.78; Cu -1.78 -0.81 9.78; Cu 1.79 -0.81 -9.78; Cu 1.79 -0.81 9.79; Cu 0.01 3.19 -9.78; Cu 0.01 3.19 9.79; Cu 5.37 1.55 -8.94; Cu 5.37 1.55 8.95; Cu 5.37 3.96 -8.19; Cu 5.37 3.97 8.19; Cu 0.01 0.75 -10.67; Cu 0.01 0.75 10.67; Cu -3.57 3.19 -9.78; Cu -3.57 3.19 9.79; Cu 3.58 3.19 -9.78; Cu 3.58 3.19 9.79; Cu -5.36 -0.81 -9.78; Cu -5.36 -0.81 9.79; Cu -3.57 0.75 -10.67; Cu -3.57 0.75 10.67; Cu 3.58 0.75 -10.67; Cu 3.58 0.75 10.67; Cu -1.78 -3.24 -10.67; Cu 1.79 -3.24 -10.67; Cu -1.78 -3.24 10.67; Cu 1.79 -3.24 10.67; Cu 0.00 -1.66 -11.21; Cu 0.00 -1.66 11.21; Cu -1.78 2.34 -11.21; Cu 1.79 2.34 -11.21; Cu -1.78 2.34 11.21; Cu 1.79 2.34 11.21; Cu -3.57 -1.66 -11.21; Cu -3.57 -1.66 11.21; Cu 3.58 -1.66 -11.21; Cu 3.58 -1.66 11.21; Cu -5.36 -3.24 -10.67; Cu -5.36 -3.24 10.67; Cu -1.78 -0.11 -12.34; Cu 1.79 -0.11 -12.34; Cu 5.37 2.34 -11.21; Cu 5.37 2.34 11.21; Cu 0.01 3.89 -12.34; Cu -3.57 3.89 -12.34; Cu 3.58 3.89 -12.34; Cu -5.36 -0.11 -12.34"}, "run_times": ["relaxations with the learned potential PET-MAD, which propose the guest's sites, 3 runs (108 to 180 atoms): 153 to 254 s each on 16 vCPUs (AMD EPYC).", "r²SCAN relaxation, 12 runs (108 to 181 atoms): 80 to 348 s each on 8 vCPUs (AMD EPYC).", "r²SCAN single point, with a search for lower electronic states, in the DFT code, 8 runs (108 to 181 atoms): 354 to 820 s each on 16 vCPUs (AMD EPYC).", "PBEsol stresses of the perfect crystal, for its lattice, in the DFT code (1 atoms): 4 s on 16 vCPUs (AMD EPYC).", "PBEsol single point, with a search for lower electronic states, in the DFT code, 2 runs (108 atoms): 319 to 320 s each on 8 vCPUs (AMD EPYC).", "RPBE stresses of the perfect crystal, for its lattice, in the DFT code (1 atoms): 5 s on 16 vCPUs (AMD EPYC).", "RPBE single point, with a search for lower electronic states, in the DFT code, 2 runs (108 atoms): 384 to 466 s each on 8 vCPUs (AMD EPYC).", "r²SCAN single point, with a search for lower electronic states, in the DFT code, 3 runs (180 to 181 atoms): 73 to 93 s each on one H200.", "PBEsol single point, with a search for lower electronic states, in the DFT code, 4 runs (180 to 181 atoms): 27 to 41 s each on one H200.", "RPBE single point, with a search for lower electronic states, in the DFT code, 3 runs (180 to 181 atoms): 32 to 44 s each on one H200.", "RPBE single point, with a search for lower electronic states, in the DFT code (180 atoms): 31 s on one H100.", "r²SCAN relaxation, 4 runs (180 to 181 atoms): 12 to 21 s each on one H200.", "r²SCAN relaxation, 3 runs (180 to 181 atoms): 157 to 184 s each on 16 vCPUs (AMD EPYC).", "r²SCAN single point, with a search for lower electronic states, in the DFT code (180 atoms): 94 s on one H100.", "PBEsol single point, with a search for lower electronic states, in the DFT code (180 atoms): 823 s on 16 vCPUs (AMD EPYC).", "RPBE single point, with a search for lower electronic states, in the DFT code (180 atoms): 585 s on 16 vCPUs (AMD EPYC)."]}